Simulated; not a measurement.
{"material": "Pm-3m SrTiO₃(110) on P2₁/c La₂Si₂O₇(011)", "family": "junctions of semiconductors and insulators", "design": {"substrate": "La2Si2O7", "film": "SrTiO3", "fit": 1}, "method": "One abrupt interface between two stoichiometric slabs in vacuum, at 0 K, with the film strained to the substrate. Indices are on the axes of each space group's standard setting. Each crystal was relaxed beforehand in r²SCAN+rVV10 in VASP. The learned potential PET-MAD ranked its faces and endings, and with D3 chose the arrangement, and but for magnetic metals and some other magnets set the film's thinning and inner displacements and each slab's far face, which DFT holds as they are. r²SCAN+rVV10 in our DFT code (PAW, 480 eV, dipole correction) relaxed up to 6 Å on each side of the interface, and the same atoms of each slab alone, for up to three pairs of endings. The values are those of the pair with the highest work of separation less the cost of its two cuts, which is the potential's less what the bare slabs gain in DFT. Band edges are those of the unstrained bulk crystals in HSE06, plus any spin–orbit shift from r²SCAN in VASP, lined up by the atoms' potentials in each slab's middle, and followed to the interface along any field there.", "check_against_measurements": {"summary": "The valence offsets were compared with published measurements on 103 pairs, whatever face was measured, and the conduction offsets on 40, many of them derived from measured gaps. They were 0.91 and 0.93 eV off (root mean square). Half of the valence offsets were within 0.38 eV, but 19 missed by over 1 eV, and the worst by 3.9 eV. Sorted afterwards, those with a face that is said to be made neutral by a partly filled plane, or with a warning of a field, did no better than predicting no change, and those with a gap of over 6 eV were about 1.2 eV off. The work and the dipole are unchecked. About a fifth of the library was added after this comparison: most of its magnets, ordered alloys and semimetals, every crystal of over 24 atoms, and those with Pr, Nd or a noble gas.", "properties": {"valence offset": {"bar": "missed, with a mean error in a change of 0.92 eV, against a bar of 0.35 and 1.76 for predicting no change", "least_change_taken_as_resolved": "0.95 eV"}, "conduction offset": {"bar": "missed, with a mean error in a change of 0.70 eV, against a bar of 0.35 and 1.42 for predicting no change", "least_change_taken_as_resolved": "0.95 eV"}}}, "warnings": ["Only those faces of La₂Si₂O₇ that have small cells were tried, so it may have one of lower energy.", "Nothing tests how far the two crystals would react in time, or whether this interface could be grown. Other faces, endings or oxygen contents can give very different values."], "caution": "Some of these results are doubtful; see the notes after them.", "substrate": {"formula": "La2Si2O7", "space_group": "P2_1/c", "lattice_lengths_A": [5.424, 8.746, 14.177], "face": "(011)", "cells_in_the_ending": 1, "outer_planes_before_relaxing": "La, La at 0.4 Å, O₂ at 0.9 Å, O₃ at 1.4 Å (the cut goes through a plane of La₂O, and leaves it partly filled, with La)", "on_the_relaxed_bare_face": "each element's outermost atom lies at a depth of 0.0 Å for La, 0.2 Å for O and 1.2 Å for Si", "hse06_gap_eV": 6.95, "r2scan_rvv10_gap_without_spin_orbit_coupling_eV": 5.57, "spin_orbit_coupling_included": true, "bare_ionisation_energy_eV": 6.8, "bare_electron_affinity_eV": -0.15}, "film": {"formula": "SrTiO3", "space_group": "Pm-3m", "lattice_lengths_A": [3.902, 3.902, 3.902], "face": "(110)", "cells_in_the_ending": 1, "outer_planes_before_relaxing": "O, SrTiO at 1.4 Å, O₂ at 2.8 Å (the cut goes through a plane of O₂, and leaves it partly filled, with O)", "on_the_relaxed_bare_face": "each element's outermost atom lies at a depth of 0.0 Å for O, 1.0 Å for Sr and 1.1 Å for Ti", "note": "The lattice lengths are the unstrained crystal's, and the bare levels the strained film's.", "hse06_gap_eV": 3.34, "r2scan_rvv10_gap_without_spin_orbit_coupling_eV": 2.27, "spin_orbit_coupling_included": true, "bare_ionisation_energy_eV": 7.15, "bare_electron_affinity_eV": 3.81}, "fit": "4 cells of SrTiO₃(110) on 1 of La₂Si₂O₇(011), with [1-10] along [100], in 85.6 Å² and 272 atoms; the film is strained by +1.1% and −1.7% in the plane and +0.3% along its normal", "values": {"valence_offset_eV": -0.17, "conduction_offset_eV": -3.78, "work_of_separation_J_per_m2": 0.89, "shortest_distance_across_A": 2.39, "interface_dipole_eV": 0.18, "alignment": "staggered (type II), with the lower conduction edge in SrTiO₃ and the higher valence edge in La₂Si₂O₇"}, "standard_errors": {}, "definitions": {"valence_offset_eV": "The film's valence edge less the substrate's.", "conduction_offset_eV": "The film's conduction edge less the substrate's.", "work_of_separation_J_per_m2": "The energy to part the interface into two relaxed slabs, with the film still strained.", "shortest_distance_across_A": "The shortest distance between an atom of the substrate and one of the film.", "interface_dipole_eV": "How far joining raises the film's levels against the substrate's, from where a common vacuum level puts them."}, "search": ["the learned potential PET-MAD, with D3's dispersion, relaxed 32 placings, and has a work of separation of 1.05 J/m² for this one", "La₂Si₂O₇ ends, before relaxing and in one cell of its face, in La, La at 0.4 Å, O₂ at 0.9 Å, O₃ at 1.4 Å (the cut goes through a plane of La₂O, and leaves it partly filled, with La)", "SrTiO₃ ends, before relaxing and in one cell of its face, in O, SrTiO at 1.4 Å, O₂ at 2.8 Å (the cut goes through a plane of O₂, and leaves it partly filled, with O)"], "other_endings": [], "bonding": "shortest distance across 2.39 Å (O–La, the film's atom first); contacts within 1.17 times their covalent radii and 0.7 Å of both atoms' shortest: O–La 5.8 per nm² at 2.39–2.69 Å, Sr–O 4.7 per nm² at 2.45–2.76 Å", "structure": {"cell_A": [[5.424, 0.0, 0.0], [-0.094, 15.782, 0.0], [0.0, 0.0, 56.0]], "symbols": "La La O O O O O La O Si O O Si O Si Si O O O La O O O O La O O O Si Si O Si O O Si O La O O O O O La La La La O O O O O La O Si O O Si O Si Si O O O La O O O O La O O O Si Si O Si O O Si O La O O O O O La La La La O O O O O La O Si O O Si O Si Si O O O La O O O O La O O O Si Si O Si O O Si O La O O O O O La La O Sr Ti O O O Sr Ti O O O Sr Ti O O O Sr Ti O O O Sr Ti O O O Sr Ti O O O Sr Ti O O O Sr Ti O O O Sr Ti O O O Sr Ti O O O Sr Ti O O O Sr Ti O O O Sr Ti O O O Sr Ti O O O Sr Ti O O O Sr Ti O O O Sr Ti O O O Sr Ti O O O Sr Ti O O O Sr Ti O O O Sr Ti O O O Sr Ti O O O Sr Ti O O O Sr Ti O O O Sr Ti O O O Sr Ti O O O Sr Ti O O O Sr Ti O O", "substrate_atoms": 132, "positions_from_the_learned_potential_A": [[4.16, 8.81, 7.34], [4.36, 2.79, 7.55], [2.6, 10.46, 7.56], [-0.06, 10.71, 7.92], [1.25, 2.45, 7.77], [4.0, 0.8, 8.16], [0.51, 7.66, 8.0], [3.93, 12.67, 8.55], [2.92, 4.25, 8.74], [1.4, 10.67, 8.65], [3.04, 7.55, 8.86], [0.16, 4.46, 8.82], [1.49, 3.54, 8.95], [5.3, 14.54, 9.22], [1.48, 7.85, 9.29], [4.06, 15.57, 9.41], [1.75, 12.05, 9.38], [2.79, 14.56, 9.54], [1.4, 9.43, 9.72], [4.2, 5.78, 10.19], [1.45, 2.93, 10.49], [1.0, 6.94, 10.52], [4.53, 12.32, 10.64], [4.27, 0.71, 10.75], [1.28, 13.65, 11.13], [3.96, 10.02, 11.71], [2.75, 4.85, 11.88], [3.74, 7.36, 11.96], [1.52, 3.78, 11.88], [4.14, 11.61, 12.02], [0.16, 4.64, 12.16], [4.21, 0.27, 12.31], [-0.08, 15.01, 12.66], [2.79, 12.22, 12.69], [3.97, 8.76, 12.7], [2.75, 15.26, 12.73], [1.4, 6.82, 12.86], [-0.04, 11.92, 13.02], [1.87, 2.88, 13.17], [4.5, 1.54, 13.26], [5.34, 8.67, 13.6], [2.75, 8.84, 13.8], [4.08, 3.81, 14.0], [1.36, 0.88, 14.15], [4.07, 13.66, 14.43], [1.35, 10.73, 14.59], [2.68, 5.7, 14.78], [0.09, 5.87, 14.99], [0.93, 13.0, 15.32], [3.55, 11.66, 15.41], [0.04, 2.62, 15.56], [4.02, 7.72, 15.73], [2.58, 15.06, 15.85], [1.45, 5.78, 15.88], [2.63, 2.32, 15.89], [-0.01, 15.32, 15.93], [1.21, 14.27, 16.28], [5.3, 9.88, 16.38], [1.28, 2.92, 16.57], [3.94, 10.74, 16.68], [1.74, 7.15, 16.68], [2.71, 9.69, 16.79], [1.45, 4.51, 16.88], [4.11, 0.99, 17.37], [1.22, 13.83, 17.84], [0.89, 2.11, 17.91], [4.54, 7.59, 17.95], [4.11, 11.64, 18.02], [1.32, 8.71, 18.5], [3.98, 5.18, 18.98], [2.71, 0.0, 19.08], [3.69, 2.54, 19.18], [1.39, 14.73, 19.18], [4.15, 6.77, 19.29], [0.03, 15.59, 19.48], [4.12, 11.21, 19.59], [5.34, 10.16, 19.94], [2.79, 7.38, 19.97], [3.97, 3.91, 19.98], [2.75, 10.42, 20.01], [1.4, 1.97, 20.14], [5.38, 7.08, 20.3], [1.78, 13.81, 20.45], [4.4, 12.47, 20.54], [5.34, 3.82, 20.88], [2.75, 3.99, 21.08], [3.98, 14.75, 21.28], [1.26, 11.81, 21.43], [4.07, 8.82, 21.71], [1.35, 5.88, 21.87], [2.68, 0.85, 22.06], [0.09, 1.02, 22.27], [0.93, 8.15, 22.6], [3.55, 6.81, 22.69], [-0.05, 13.55, 22.84], [4.02, 2.88, 23.01], [2.58, 10.21, 23.13], [1.45, 0.94, 23.15], [2.47, 13.22, 23.28], [-0.0, 10.48, 23.11], [1.2, 9.43, 23.53], [5.29, 5.1, 23.7], [1.12, 13.86, 23.94], [3.92, 5.95, 24.01], [1.73, 2.34, 23.86], [2.73, 4.83, 23.95], [1.33, 15.48, 24.2], [4.02, 11.81, 24.74], [1.05, 8.92, 25.03], [0.6, 13.22, 25.32], [4.57, 2.58, 25.27], [3.92, 6.79, 25.4], [1.26, 3.98, 25.63], [4.13, 0.3, 26.49], [2.48, 10.85, 26.17], [3.27, 13.5, 26.34], [1.26, 9.78, 26.4], [4.0, 1.98, 26.64], [-0.01, 10.78, 26.66], [4.01, 6.11, 26.94], [-0.0, 5.35, 26.91], [2.46, 2.3, 26.93], [3.82, 14.64, 27.29], [2.68, 5.2, 27.06], [1.34, 12.53, 27.47], [4.98, 2.31, 27.88], [1.6, 8.79, 27.58], [4.04, 7.01, 28.28], [5.24, 14.32, 28.0], [2.76, 14.87, 28.51], [1.33, 6.76, 28.37], [1.14, 0.54, 27.6], [0.24, 4.62, 48.66], [4.54, 6.59, 47.59], [1.64, 4.62, 47.62], [2.02, 6.59, 47.72], [3.43, 4.62, 46.37], [0.71, 4.62, 46.07], [1.84, 6.6, 44.8], [4.54, 4.63, 44.86], [4.58, 6.59, 44.85], [0.52, 4.62, 43.46], [3.23, 4.62, 43.46], [4.58, 6.59, 42.08], [1.88, 4.62, 42.08], [1.86, 6.59, 42.08], [3.23, 4.62, 40.69], [0.52, 4.62, 40.69], [1.86, 6.59, 39.31], [4.59, 4.62, 39.31], [4.58, 6.59, 39.31], [0.52, 4.62, 37.93], [3.23, 4.62, 37.93], [4.58, 6.59, 36.54], [1.88, 4.62, 36.54], [1.86, 6.59, 36.54], [3.19, 4.62, 35.05], [0.48, 4.6, 35.23], [1.86, 6.59, 33.91], [4.57, 4.67, 33.72], [4.62, 6.57, 33.8], [0.83, 4.65, 32.64], [3.6, 4.6, 32.12], [4.56, 6.6, 30.9], [1.81, 4.58, 31.15], [2.13, 6.6, 30.91], [0.56, 4.74, 29.89], [0.27, 0.67, 48.66], [4.56, 2.64, 47.59], [1.67, 0.68, 47.62], [2.04, 2.65, 47.72], [3.45, 0.67, 46.37], [0.74, 0.68, 46.07], [1.87, 2.65, 44.8], [4.56, 0.68, 44.86], [4.61, 2.65, 44.85], [0.54, 0.68, 43.46], [3.26, 0.68, 43.46], [4.6, 2.65, 42.08], [1.9, 0.68, 42.08], [1.89, 2.65, 42.08], [3.26, 0.68, 40.69], [0.54, 0.68, 40.69], [1.89, 2.65, 39.31], [4.61, 0.68, 39.31], [4.6, 2.65, 39.31], [0.54, 0.68, 37.93], [3.26, 0.68, 37.93], [4.6, 2.65, 36.54], [1.9, 0.68, 36.54], [1.89, 2.65, 36.54], [3.19, 0.66, 34.99], [0.46, 0.65, 35.24], [1.88, 2.71, 33.91], [4.61, 0.77, 33.71], [4.62, 2.62, 33.81], [0.92, 0.75, 32.69], [3.72, 0.7, 31.97], [4.72, 2.67, 30.33], [1.92, 0.67, 31.24], [2.09, 2.68, 30.98], [0.69, 0.65, 29.87], [0.2, 12.51, 48.66], [4.49, 14.48, 47.59], [1.6, 12.51, 47.62], [1.97, 14.48, 47.72], [3.38, 12.51, 46.37], [0.67, 12.51, 46.07], [1.8, 14.49, 44.8], [4.49, 12.52, 44.86], [4.54, 14.48, 44.85], [0.47, 12.51, 43.46], [3.19, 12.51, 43.46], [4.53, 14.48, 42.08], [1.83, 12.51, 42.08], [1.82, 14.48, 42.08], [3.19, 12.51, 40.69], [0.47, 12.51, 40.69], [1.82, 14.48, 39.31], [4.54, 12.51, 39.31], [4.53, 14.48, 39.31], [0.47, 12.51, 37.93], [3.19, 12.51, 37.93], [4.53, 14.48, 36.54], [1.83, 12.51, 36.54], [1.82, 14.48, 36.54], [3.11, 12.52, 35.01], [0.39, 12.52, 35.24], [1.77, 14.5, 33.91], [4.53, 12.59, 33.74], [4.57, 14.47, 33.73], [0.8, 12.41, 32.69], [3.64, 12.53, 32.0], [4.62, 14.46, 30.56], [1.84, 12.54, 31.25], [1.93, 14.47, 31.27], [0.67, 12.4, 29.88], [0.22, 8.56, 48.66], [4.51, 10.54, 47.59], [1.62, 8.57, 47.62], [1.99, 10.54, 47.72], [3.4, 8.56, 46.37], [0.69, 8.57, 46.07], [1.82, 10.54, 44.8], [4.51, 8.57, 44.86], [4.56, 10.54, 44.85], [0.5, 8.57, 43.46], [3.21, 8.57, 43.46], [4.55, 10.54, 42.08], [1.85, 8.57, 42.08], [1.84, 10.54, 42.08], [3.21, 8.57, 40.69], [0.5, 8.57, 40.69], [1.84, 10.54, 39.31], [4.56, 8.57, 39.31], [4.55, 10.54, 39.31], [0.5, 8.57, 37.93], [3.21, 8.57, 37.93], [4.55, 10.54, 36.54], [1.85, 8.57, 36.54], [1.84, 10.54, 36.54], [3.16, 8.56, 35.06], [0.43, 8.57, 35.27], [1.84, 10.52, 33.93], [4.56, 8.61, 33.77], [4.56, 10.52, 33.75], [0.84, 8.55, 32.72], [3.61, 8.51, 32.17], [4.7, 10.51, 30.93], [1.81, 8.61, 31.21], [2.13, 10.49, 31.13], [0.46, 8.52, 30.07]], "relaxed_positions_A": [[4.16, 8.81, 7.34], [4.36, 2.79, 7.55], [2.6, 10.46, 7.56], [-0.06, 10.71, 7.92], [1.25, 2.45, 7.77], [4.0, 0.8, 8.16], [0.51, 7.66, 8.0], [3.93, 12.67, 8.55], [2.92, 4.25, 8.74], [1.4, 10.67, 8.65], [3.04, 7.55, 8.86], [0.16, 4.46, 8.82], [1.49, 3.54, 8.95], [5.3, 14.54, 9.22], [1.48, 7.85, 9.29], [4.06, 15.57, 9.41], [1.75, 12.05, 9.38], [2.79, 14.56, 9.54], [1.4, 9.43, 9.72], [4.2, 5.78, 10.19], [1.45, 2.93, 10.49], [1.0, 6.94, 10.52], [4.53, 12.32, 10.64], [4.27, 0.71, 10.75], [1.28, 13.65, 11.13], [3.96, 10.02, 11.71], [2.75, 4.85, 11.88], [3.74, 7.36, 11.96], [1.52, 3.78, 11.88], [4.14, 11.61, 12.02], [0.16, 4.64, 12.16], [4.21, 0.27, 12.31], [-0.08, 15.01, 12.66], [2.79, 12.22, 12.69], [3.97, 8.76, 12.7], [2.75, 15.26, 12.73], [1.4, 6.82, 12.86], [-0.04, 11.92, 13.02], [1.87, 2.88, 13.17], [4.5, 1.54, 13.26], [5.34, 8.67, 13.6], [2.75, 8.84, 13.8], [4.08, 3.81, 14.0], [1.36, 0.88, 14.15], [4.07, 13.66, 14.43], [1.35, 10.73, 14.59], [2.68, 5.7, 14.78], [0.09, 5.87, 14.99], [0.93, 13.0, 15.32], [3.55, 11.66, 15.41], [0.04, 2.62, 15.56], [4.02, 7.72, 15.73], [2.58, 15.06, 15.85], [1.45, 5.78, 15.88], [2.63, 2.32, 15.89], [-0.01, 15.32, 15.93], [1.21, 14.27, 16.28], [5.3, 9.88, 16.38], [1.28, 2.92, 16.57], [3.94, 10.74, 16.68], [1.74, 7.15, 16.68], [2.71, 9.69, 16.79], [1.45, 4.51, 16.88], [4.11, 0.99, 17.37], [1.22, 13.83, 17.84], [0.89, 2.11, 17.91], [4.54, 7.59, 17.95], [4.11, 11.64, 18.02], [1.32, 8.71, 18.5], [3.98, 5.18, 18.98], [2.71, 0.0, 19.08], [3.69, 2.54, 19.18], [1.39, 14.73, 19.18], [4.15, 6.77, 19.29], [0.03, 15.59, 19.48], [4.12, 11.21, 19.59], [5.34, 10.16, 19.94], [2.79, 7.38, 19.97], [3.97, 3.91, 19.98], [2.75, 10.42, 20.01], [1.4, 1.97, 20.14], [5.38, 7.08, 20.3], [1.78, 13.81, 20.45], [4.4, 12.47, 20.54], [5.34, 3.82, 20.88], [2.75, 3.99, 21.08], [3.98, 14.75, 21.28], [1.26, 11.81, 21.43], [4.07, 8.82, 21.71], [1.35, 5.88, 21.87], [2.68, 0.85, 22.06], [0.09, 1.02, 22.27], [0.93, 8.15, 22.6], [3.55, 6.81, 22.69], [-0.05, 13.55, 22.84], [4.02, 2.88, 23.01], [2.58, 10.21, 23.13], [1.45, 0.94, 23.15], [2.46, 13.22, 23.32], [-0.0, 10.48, 23.16], [1.21, 9.42, 23.54], [5.29, 5.1, 23.74], [1.11, 13.87, 23.94], [3.91, 5.95, 24.01], [1.73, 2.33, 23.89], [2.74, 4.83, 23.97], [1.33, 15.49, 24.21], [4.0, 11.81, 24.7], [1.11, 8.89, 25.05], [0.56, 13.25, 25.33], [4.56, 2.59, 25.3], [3.9, 6.79, 25.42], [1.27, 3.99, 25.61], [4.1, 0.28, 26.49], [2.49, 10.85, 26.2], [3.24, 13.49, 26.4], [1.29, 9.77, 26.41], [3.99, 1.97, 26.65], [0.0, 10.75, 26.66], [4.01, 6.11, 26.94], [0.01, 5.38, 26.92], [2.45, 2.29, 26.97], [3.8, 14.65, 27.32], [2.7, 5.19, 27.09], [1.29, 12.52, 27.43], [4.97, 2.27, 27.89], [1.61, 8.8, 27.62], [4.04, 7.01, 28.3], [5.21, 14.33, 28.03], [2.75, 14.92, 28.55], [1.34, 6.76, 28.35], [1.13, 0.52, 27.54], [0.27, 4.62, 48.66], [4.56, 6.59, 47.58], [1.66, 4.62, 47.61], [2.04, 6.59, 47.72], [3.45, 4.61, 46.36], [0.73, 4.62, 46.06], [1.86, 6.6, 44.8], [4.56, 4.62, 44.86], [4.6, 6.59, 44.84], [0.54, 4.62, 43.46], [3.25, 4.62, 43.46], [4.6, 6.59, 42.07], [1.9, 4.62, 42.07], [1.88, 6.59, 42.07], [3.25, 4.62, 40.69], [0.54, 4.62, 40.69], [1.88, 6.59, 39.31], [4.61, 4.62, 39.31], [4.6, 6.59, 39.31], [0.54, 4.62, 37.92], [3.25, 4.62, 37.92], [4.6, 6.59, 36.54], [1.9, 4.62, 36.54], [1.88, 6.59, 36.54], [3.21, 4.62, 35.07], [0.5, 4.6, 35.24], [1.9, 6.59, 33.89], [4.59, 4.67, 33.72], [4.64, 6.57, 33.82], [0.84, 4.64, 32.65], [3.59, 4.61, 32.15], [4.55, 6.6, 30.88], [1.8, 4.58, 31.14], [2.12, 6.6, 30.91], [0.52, 4.73, 29.92], [0.29, 0.67, 48.66], [4.58, 2.64, 47.58], [1.69, 0.68, 47.61], [2.06, 2.65, 47.72], [3.47, 0.67, 46.36], [0.76, 0.68, 46.06], [1.89, 2.65, 44.8], [4.58, 0.68, 44.86], [4.63, 2.65, 44.84], [0.56, 0.67, 43.46], [3.28, 0.67, 43.46], [4.62, 2.65, 42.07], [1.92, 0.67, 42.07], [1.91, 2.65, 42.07], [3.28, 0.67, 40.69], [0.56, 0.67, 40.69], [1.91, 2.65, 39.31], [4.63, 0.67, 39.31], [4.62, 2.65, 39.31], [0.56, 0.67, 37.92], [3.28, 0.67, 37.92], [4.62, 2.65, 36.54], [1.92, 0.67, 36.54], [1.91, 2.65, 36.54], [3.21, 0.66, 35.01], [0.5, 0.65, 35.25], [1.91, 2.7, 33.89], [4.62, 0.76, 33.7], [4.63, 2.63, 33.83], [0.92, 0.74, 32.69], [3.73, 0.7, 32.0], [4.71, 2.66, 30.29], [1.91, 0.67, 31.22], [2.1, 2.67, 31.0], [0.67, 0.65, 29.89], [0.22, 12.51, 48.66], [4.51, 14.48, 47.58], [1.62, 12.51, 47.61], [1.99, 14.48, 47.72], [3.4, 12.51, 46.36], [0.69, 12.51, 46.06], [1.82, 14.49, 44.8], [4.51, 12.52, 44.86], [4.56, 14.48, 44.84], [0.49, 12.51, 43.46], [3.21, 12.51, 43.46], [4.55, 14.48, 42.07], [1.85, 12.51, 42.07], [1.84, 14.48, 42.07], [3.21, 12.51, 40.69], [0.49, 12.51, 40.69], [1.84, 14.48, 39.31], [4.56, 12.51, 39.31], [4.55, 14.48, 39.31], [0.49, 12.51, 37.92], [3.21, 12.51, 37.92], [4.55, 14.48, 36.54], [1.85, 12.51, 36.54], [1.84, 14.48, 36.54], [3.14, 12.52, 35.03], [0.42, 12.51, 35.25], [1.8, 14.51, 33.9], [4.55, 12.59, 33.73], [4.58, 14.47, 33.75], [0.81, 12.42, 32.7], [3.64, 12.53, 32.03], [4.61, 14.47, 30.54], [1.82, 12.54, 31.24], [1.93, 14.47, 31.28], [0.63, 12.39, 29.9], [0.24, 8.56, 48.66], [4.53, 10.53, 47.58], [1.64, 8.57, 47.61], [2.01, 10.54, 47.72], [3.42, 8.56, 46.36], [0.71, 8.57, 46.06], [1.84, 10.54, 44.8], [4.53, 8.57, 44.86], [4.58, 10.54, 44.84], [0.52, 8.57, 43.46], [3.23, 8.57, 43.46], [4.57, 10.54, 42.07], [1.87, 8.57, 42.07], [1.86, 10.54, 42.07], [3.23, 8.57, 40.69], [0.52, 8.57, 40.69], [1.86, 10.54, 39.31], [4.59, 8.57, 39.31], [4.57, 10.54, 39.31], [0.52, 8.57, 37.92], [3.23, 8.57, 37.92], [4.57, 10.54, 36.54], [1.87, 8.57, 36.54], [1.86, 10.54, 36.54], [3.18, 8.55, 35.08], [0.45, 8.57, 35.28], [1.87, 10.52, 33.91], [4.58, 8.61, 33.76], [4.57, 10.52, 33.77], [0.85, 8.55, 32.73], [3.6, 8.5, 32.19], [4.69, 10.51, 30.91], [1.81, 8.61, 31.2], [2.12, 10.49, 31.14], [0.44, 8.52, 30.1]], "largest_force_eV_per_A": 0.049}, "notes_on_the_results": {"warnings": ["Alone, the slab of La₂Si₂O₇ has states deep in its gap, as a face that isn't fully reconstructed does. Its bare levels, the dipole and the work may therefore be far from a real surface's, and so may the line-up where the crystals hardly bond.", "SrTiO₃'s bare levels, and so the dipole, are those of its partly filled plane, and may be far from a real surface's. So may the line-up, where the crystals hardly bond.", "The joined cell has rearranged, moving an atom of La in La₂Si₂O₇ by 1.7 Å, and another search could end elsewhere.", "Alone, the slab of La₂Si₂O₇ has rearranged, moving an atom of La by 2.4 Å. Its bare levels are that slab's, and the work is measured against it."]}, "run_times": ["structure search with the learned potential PET-MAD and D3 (272 atoms): 1,174 s on 16 vCPUs (AMD EPYC).", "r²SCAN+rVV10 potentials and edges of a bulk crystal in our DFT code, 2 runs (5 to 44 atoms): 4 to 11 s each on 16 vCPUs (AMD EPYC).", "HSE06 band edges of a bulk crystal in our DFT code (44 atoms): 19 s on 60 vCPUs (AMD EPYC).", "HSE06 band edges of a bulk crystal in our DFT code (5 atoms): 5 s on 16 vCPUs (Intel Xeon).", "r²SCAN+rVV10 relaxation of a slab in our DFT code, 3 runs (132 to 272 atoms): 171 to 2,323 s each on 16 vCPUs (AMD EPYC).", "r²SCAN+rVV10 single point of a slab in our DFT code, 3 runs (132 to 272 atoms): 66 to 390 s each on 16 vCPUs (AMD EPYC, Intel Xeon)."]}